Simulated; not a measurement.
{"formula": "FrRbSeO3", "space_group": "P-3m1", "property": "relaxed structure and formation energy", "method": {"name": "r²SCAN", "program": "dft", "known_error": "On oxides and halides in our tests, it missed measured formation enthalpies by 0.07 eV per atom and volumes by 1% on average."}, "notes": ["A learned potential took the relaxation's first steps, and DFT finished it. No distortion of lower symmetry was looked for, except any that an order of spins or orbitals brings, so the crystal may be unstable against one.", "The values with spin–orbit coupling rest on a further run, with no atom moved. All the others leave it out.", "The hull is built from a list of measured and predicted phases of these elements, in the same method. Most of those were relaxed by a learned potential and then loosely by DFT, which in a few left the potential's cell as it was.", "A label such as Rb1 counts that element's sites, in the structure's order.", "Our list of phases has no other structure of this formula, so none was compared.", "Nearly all the compounds of Fr from which the hull is built are copies of like elements' compounds, so a missing competing phase is likelier than usual.", "Francium has no stable isotope, so this crystal is radioactive.", "The gap in r²SCAN is typically 20 to 30% too narrow, by our tests."], "structure": {"cell": {"a": 6.483, "c": 7.696}, "sites": [["Fr", "2d", "1/3", "2/3", 0.158], ["Rb", "1a", 0, 0, 0], ["Rb", "1b", 0, 0, 0.5], ["Se", "2d", "1/3", "2/3", 0.6719], ["O", "6i", 0.1959, 0.8041, 0.7643]], "relaxed_in": "r²SCAN", "before_relaxation": {"source": "a guess, made by putting other elements into another crystal's structure, with its cell estimated from like compounds, by learned potentials and a fit to DFT's volumes", "space_group": "P-3m1", "cell": {"a": 6.509, "c": 7.659}, "sites": [["Fr", "2d", "1/3", "2/3", 0.1561], ["Rb", "1a", 0, 0, 0], ["Rb", "1b", 0, 0, 0.5], ["Se", "2d", "1/3", "2/3", 0.6737], ["O", "6i", 0.1953, 0.8047, 0.7682]]}}, "values": {"formation_energy_eV_per_atom": -1.567, "energy_above_hull_meV_per_atom": 0, "band_gap_eV": 4.6, "gap_is_direct": false, "least_direct_gap_eV": 4.78, "density_g_per_cm3": 5.16, "volume_Å3_per_atom": 23.35, "magnetic_order": "none", "formation_energy_with_spin_orbit_eV_per_atom": -1.566, "band_gap_with_spin_orbit_eV": 4.58, "least_direct_gap_with_spin_orbit_eV": 4.76, "dimensions_of_bonding": 3, "is_polar": false, "nearest_neighbours_Å": {"Se–O": 1.7, "Rb–O": 2.85, "Fr–O": 3.31}, "neighbours": {"Fr": "9 O (6 at 3.31 and 3 at 3.40 Å), 5 Se (1 at 3.74, 1 at 3.96 and 3 at 3.97 Å) and 3 Rb at 3.94 Å", "Rb1": "6 O at 2.85 Å [RbO₆ octahedron, angles 84 to 96°]", "Rb2": "6 O at 3.00 Å [RbO₆ octahedron, angles 79 to 101°]", "Se": "3 O at 1.70 Å and 5 Fr (1 at 3.74, 1 at 3.96 and 3 at 3.97 Å)", "O": "1 Se at 1.70 Å, 2 Rb at 2.85 and 3.00 Å and 3 Fr (2 at 3.31 and 1 at 3.40 Å)"}, "shortest_distances_of_other_pairs_Å": {"Rb–Rb": 3.85}, "lowest_mixture_of_other_formulas": [{"formula": "Fr3Rb(SeO3)2", "space_group": "P-3m1", "share_of_atoms": 0.667, "formation_energy_eV_per_atom": -1.554, "structure_is_by_analogy": true}, {"formula": "Rb2SeO3", "space_group": "C2/m", "share_of_atoms": 0.333, "formation_energy_eV_per_atom": -1.58, "structure_is_by_analogy": true}], "energy_above_that_mixture_meV_per_atom": -5}, "notes_on_the_results": {"notes": ["The formation energy is relative to bcc Fr (a calculated form, as the solid has never been made), bcc Rb, trigonal Se and O₂ molecules.", "The relaxed crystal is itself among the listed phases, one built by analogy with a form of CsRbSeO₃.", "No moments survive from a start with parallel spins.", "The band gap is indirect, from L to K. The least direct gap lies at a point near k = (0.37, 0.22, 0.48). Here k is in the reciprocal axes of the conventional cell."]}, "run_times": {"relaxation_and_ground_state": ["The learned potential PET-MAD, first guess at the structure, which DFT may not use (12 atoms): 14 s on 4 vCPUs (AMD EPYC).", "r²SCAN single point, 3 runs (12 atoms): from 7 s (18 k-points) to 37 s (36 k-points, spin-polarised) on 4 vCPUs, summing to 57 s.", "r²SCAN relaxation (12 atoms, 36 k-points, 6 steps): 25 s on 4 vCPUs (AMD EPYC).", "r²SCAN single point with band energies, 2 runs (12 atoms, 36 k-points): 17 s (bands at 53 k-points) and 23 s (bands at 55 k-points) on 4 vCPUs (Intel Xeon).", "r²SCAN+SOC single point with band energies (12 atoms, 18 k-points, bands at 11 k-points): 20 s on 16 vCPUs (AMD EPYC).", "Together these used 14 vCPU-minutes."]}}